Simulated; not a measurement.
{"formula": "CuInAl4Se8", "space_group": "C2", "property": "Bader charges", "method": {"name": "r²SCAN, with Bader's analysis of the density", "program": "our DFT code", "known_error": "In our tests on over 100 crystals, our DFT code's and VASP's mean charges of an element differed by 0.01 e in the median, and by about 0.3 e at most, in perchlorates, where our DFT code's match a calculation with all the electrons."}, "notes": ["Sites are numbered by element in the order of the structure's list, and are given only where an element's atoms differ by 0.05 e or more.", "A Bader charge is not an oxidation state: in a salt it's usually smaller, and in an alloy it also counts how the atoms share the space.", "Our own script averages the atoms' charges, and gives any maximum of the density on a bond between two like atoms of a non-metal or metalloid to those atoms.", "The remaining notes are on the crystal's structure and ground state.", "r²SCAN puts Cu's and Ag's filled d levels too high, so such a compound's gap is typically 0.6 to 1.1 eV too narrow, and can close."], "values": {"mean_charges_e": {"Cu": 0.43, "In": 1.16, "Al": 2.21, "Se": -1.3}, "charges_of_unlike_sites_e": {"Se1": -1.23, "Se2": -1.38, "Se3": -1.24, "Se4": -1.37}, "mean_basin_volumes_Å3": {"Cu": 15.7, "In": 20.4, "Al": 6.4, "Se": 35.6}}, "structure": {"cell": {"a": 7.99, "b": 10.883, "c": 7.978, "beta": 90.19}, "sites": [["Cu", "2a", 0, 0, 0], ["In", "2b", 0, 0.5038, 0.5], ["Al", "2a", 0, 0.5122, 0], ["Al", "2b", 0, 0.9911, 0.5], ["Al", "4c", 0.2408, 0.7522, 0.2392], ["Se", "4c", 0.0049, 0.3655, 0.233], ["Se", "4c", 0.0053, 0.8722, 0.7486], ["Se", "4c", 0.2315, 0.139, 0.4965], ["Se", "4c", 0.2495, 0.6289, 0.9953]], "relaxed_in": "r²SCAN", "starting_structure": "a guess, made by putting other elements into another crystal's structure, and relaxing or resizing it with learned potentials"}, "ground_state": {"method": "r²SCAN", "program": "our DFT code", "energy_above_hull_meV_per_atom": 0, "magnetic_order": "none"}, "run_times": {"this_property": ["Our DFT code, r²SCAN single point with Bader charges (14 atoms, 128 k-points): 23 s on 16 vCPUs (AMD EPYC)."]}}